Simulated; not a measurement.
{"reaction": "CoH(PF3)4 + Cl → Co(PF3)4 + HCl", "what": "Abstraction in the gas: Cl takes H from Co.", "about": "One reaction of two uncharged molecules in the gas. The first is a precursor for atomic layer or chemical vapour deposition, a fragment of one or the product of its earlier exchanges, and the other a co-reactant, etchant, by-product or radical that it may meet. Such reactions run where doses overlap, and are only analogues of those on a surface. The reaction was listed by rule, so the same pair may react faster in another way, and its molecules may never have been made. Each is taken as a monomer, though some, such as BH3 and many of Al's, dimerise. Formulas show which atoms are joined, and no multiple bonds.", "method": {"program": "PySCF 2.15.1, in Gaussian basis sets with density fitting. Elements beyond Kr have scalar-relativistic core potentials, and lighter ones no relativity.", "search": "The learned potential OrbMol-v2 searched each molecule's shapes, conformers and spins. It sought the path from random guesses with the bonds half made, and by drawing the free molecules together, and followed each saddle down on both sides. Isomers of one complex are taken to interconvert freely.", "structures": "The lowest few forms of each molecule and the lowest path's saddles were relaxed in ωB97X-D3(BJ), in def2-TZVP with def2-SVP on C and H. So were that path's intermediates, and the reactants' complex and the deepest one where the potential binds them by over 34 kJ/mol, in one whole spin. That functional also gave the harmonic vibrations (by finite differences), the dipoles, the Mayer bond orders and the Hirshfeld charges, whose free atoms are spherical, spin-restricted Hartree–Fock ones. A structure that is marked as repeated is ωB97X-V's instead, as are its vibrations.", "energies": "Single points on those structures in def2-TZVPD, with no counterpoise correction. ωB97M-V is the main method, and each molecule has the spin that is lowest in it. Open shells are unrestricted, and so is a singlet saddle, pair's complex or molecule with a partly filled d shell, where ωB97X-D3(BJ) finds that lower. Those states were tested for stability only in that functional, from which the others start. The d⁰ molecules of Cr, Ru and Os were tested too, unless a doubt says otherwise, but are taken as open shells only where all four functionals prefer that by 8 kJ/mol or more, since exact exchange favours it. Other singlet molecules are restricted and untested. r²SCAN has no exact exchange, and usually puts barriers too low. Spin–orbit coupling is left out, but for the levels of free O, OH and halogen atoms, which are from separate first-order PBE0 runs in our DFT code.", "thermal_terms": "Ideal gases at 1 bar, of rigid rotors with unscaled harmonic vibrations, each in one conformer. The entropy of modes under about 100 cm⁻¹ is damped by Grimme's formula. All the methods share these terms.", "rates": "Transition-state theory from the free reactants over each saddle, with Eckart's tunnelling. That is in series with their meeting, as hard spheres 5 Å across, and with the products' parting, by detailed balance with such a meeting (or for a single product, with its falling apart at kT/h). They're forward rates, in the limit of high pressure, with any complex in a steady state. An error of 10 kJ/mol changes one eightfold at 300 °C. The shared entropies' error can be tenfold too, and isn't in the spread."}, "known_errors": ["Against measurements on small molecules, ωB97M-V missed three of our five marks. Its reaction enthalpies are off by 7 kJ/mol on average (8%) in 27 cases with no transition metal, which passed, and by 20 (24%) in 14 with one, which missed. Its 16 rates of abstraction are off threefold on average, which passed. Its 12 other rates are off twentyfold, and their changes between like cases by 106%, which missed. The worst are its only two of transition metals: Ti(NMe2)4 with NH3 is ten million times too slow, for no known reason, and Fe(CO)4 with H2, which changes spin, 20,000 times too fast. Its 20 activation energies are off by 7 kJ/mol (42%), which missed. In that order CCSD(T), which lacks that Ti case, is off by 6%, 16%, elevenfold, eightfold and 21%. Four more cases have no calculated rate. Nearly all the rates are of silanes and germanes, and none is of Mo, W, Ru, Rh or Ir, nor of an exchange between centres, a silylation, an addition to an oxo or a transfer of O.", "In 47 random cases with a rate, most of them small, a separate search from other random starts gave one over ten times higher in 1 (2%), by 300,000 times, and over ten times lower in 2.", "DFT refines only the potential's lowest saddle for a stage, unless that fails. "], "molecules": {"CoH(PF3)4": {"spin": "singlet", "reacting_bonds": ["Co–H 1.48 Å, order 0.64"], "charges_e": ["Co -0.29"], "dipole_D": 0.28, "symmetry_number": 3}, "Cl": {"spin": "doublet", "dipole_D": 0.0, "symmetry_number": 1}, "Co(PF3)4": {"spin": "doublet", "charges_e": ["Co -0.24"], "dipole_D": 0.35, "symmetry_number": 3}, "HCl": {"spin": "singlet", "reacting_bonds": ["Cl–H 1.28 Å, order 0.99"], "charges_e": ["Cl -0.13"], "dipole_D": 1.26, "symmetry_number": 1}}, "reaction_enthalpy_at_298_K_kJ_mol": {"ωB97M-V": -150.4, "PW6B95-D3(BJ)": -157.1, "PBE0-D3(BJ)": -150.2, "r²SCAN-D4": -130.3, "range": "26.8 kJ/mol, 18% of their mean size", "signs": "agree"}, "of_which_zero_point_kJ_mol": -6.2, "reaction_entropy_at_298_K_J_mol_K": 44.1, "ωB97M-V_reaction_free_energy_at_1_bar_kJ_mol": {"100 °C": -166.7, "200 °C": -170.8, "300 °C": -174.7, "400 °C": -178.5}, "paths": [{"whole_spin": "doublet", "tries": 176, "path": "The lowest found. A lower one may exist.", "stages": [{"repeated": "So it was repeated in ωB97X-V, which gave any structure and vibrations here. ", "saddle_between": "the reactants' complex and the products' complex, by descents on the potential, whose saddle is like this one", "imaginary_mode_cm-1": "881i", "enthalpy_over_the_free_reactants_at_298_K_kJ_mol": {"ωB97M-V": -87.9, "PW6B95-D3(BJ)": -101.0, "PBE0-D3(BJ)": -96.6, "r²SCAN-D4": -92.0, "range": "13.1 kJ/mol, 14% of their mean size", "signs": "agree"}, "of_which_zero_point_kJ_mol": -7.8, "entropy_at_298_K_J_mol_K": -91.5, "parting": ["Co–H 1.56 Å, order 0.50"], "forming": ["Cl–H 1.69 Å, order 0.36"], "other_bonds_between_the_two": ["Co–Cl 2.61 Å, order 0.41"], "charge_on_the_first_reactants_atoms_e": 0.21, "spin_on_them": 0.9, "structure_Å": "Co 0.00 0.00 0.00; F 2.03 -2.42 0.24; P 1.87 -0.96 -0.30; F 2.35 -1.20 -1.77; F 3.21 -0.38 0.27; F -1.19 -2.67 1.50; P -0.67 -1.23 1.71; F -1.80 -0.69 2.63; F 0.40 -1.53 2.81; F -1.12 2.15 -2.18; P -0.15 0.95 -1.99; F -0.53 0.11 -3.24; F 1.16 1.61 -2.55; F -0.76 2.74 1.46; P 0.41 1.77 1.10; F 1.06 1.65 2.51; F 1.39 2.82 0.48; H -0.82 -1.09 -0.76; Cl -2.44 -0.61 -0.70"}], "lowest_complexes_found": [{"what": "the reactants' complex", "enthalpy_over_the_free_reactants_at_298_K_kJ_mol": {"ωB97M-V": -164.6, "PW6B95-D3(BJ)": -171.4, "PBE0-D3(BJ)": -160.6, "r²SCAN-D4": -149.0, "range": "22.4 kJ/mol, 14% of their mean size", "signs": "agree"}, "entropy_at_298_K_J_mol_K": -107.0, "parting": ["Co–H 1.48 Å, order 0.68"], "forming": ["Cl–H 3.08 Å, order 0.00"], "other_bonds_between_the_two": ["Co–Cl 2.52 Å, order 0.54", "P–Cl 2.87 Å, order 0.16"], "charge_on_the_first_reactants_atoms_e": 0.3, "spin_on_them": 0.83}]}], "rates": {"°C": [100, 200, 300, 400], "log10_rate_constant_cm3_per_molecule_and_s": {"ωB97M-V": [-9.4, -9.4, -9.3, -9.3], "PW6B95-D3(BJ)": [-9.4, -9.4, -9.3, -9.3], "PBE0-D3(BJ)": [-9.4, -9.4, -9.3, -9.3], "r²SCAN-D4": [-9.4, -9.4, -9.3, -9.3], "range": [0.0, 0.0, 0.0, 0.0]}, "ωB97M-V_log10_chance_per_collision": [0.0, 0.0, 0.0, 0.0], "ωB97M-V_limited_at_300_°C_by": "the reactants' meeting, so this is only a ceiling, and the need to line up can make the real rate far lower", "ωB97M-V_tunnelling_factor_at_the_highest_saddle": [1.0, 1.0, 1.0, 1.0]}, "doubts": ["Some of these results are doubtful; see the notes after them."], "notes_on_the_results": {"doubts": ["Its highest saddle lies below the free reactants in electronic energy, where transition-state theory overstates the rate. No barrier was sought on the way into the complex before it."]}, "run_times": ["search over shapes, conformers and spins, with the learned potential OrbMol-v2, 3 runs (2 to 18 atoms): 10 to 55 s each on 4 vCPUs (AMD EPYC).", "ωB97X-D3(BJ) relaxations and vibrations, and single points in four functionals, in PySCF, 2 runs (17 to 18 atoms): 4,835 to 12,081 s each on 32 vCPUs (AMD EPYC).", "ωB97X-D3(BJ) relaxations and vibrations, and single points in four functionals, in PySCF, 2 runs (1 to 2 atoms): 4 to 8 s each on 4 vCPUs (AMD EPYC).", "search for a reaction's path, with the learned potential OrbMol-v2, 2 runs (19 atoms): 750 to 771 s each on 16 vCPUs (AMD EPYC).", "ωB97X-D3(BJ) saddle search and vibrations, and single points in four functionals, in PySCF (19 atoms): 9,032 s on 32 vCPUs (AMD EPYC).", "ωB97X-V saddle search and vibrations, and single points in four functionals, in PySCF (19 atoms): 13,442 s on 32 vCPUs (AMD EPYC).", "ωB97X-D3(BJ) relaxation of a complex, its vibrations, and single points in four functionals, in PySCF (19 atoms): 13,342 s on 32 vCPUs (AMD EPYC)."]}